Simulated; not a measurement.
{"formula": "Cu3InS4", "space_group": "I-42m", "property": "Bader charges", "method": {"name": "r²SCAN, with Bader's analysis of the density", "program": "our DFT code", "known_error": "In our tests on over 100 crystals, our DFT code's and VASP's mean charges of an element differed by 0.01 e in the median, and by about 0.3 e at most, in perchlorates, where our DFT code's match a calculation with all the electrons."}, "notes": ["A Bader charge is not an oxidation state: in a salt it's usually smaller, and in an alloy it also counts how the atoms share the space.", "Our own script averages the atoms' charges, and gives any maximum of the density on a bond between two like atoms of a non-metal or metalloid to those atoms.", "Electrons between the atoms, as in an electride, count as an atom's unless the density has a maximum there."], "caution": "The crystal's structure or ground state is in some doubt; see the notes after the results.", "structure": {"cell": {"a": 5.351, "c": 10.693}, "sites": [["Cu", "2a", 0, 0, 0], ["Cu", "4d", 0, 0.5, 0.25], ["In", "2b", 0, 0, 0.5], ["S", "8i", 0.2322, 0.2322, 0.1333]], "relaxed_in": "r²SCAN", "starting_structure": "a guess, made by putting other elements into another crystal's structure, and relaxing or resizing it with learned potentials"}, "values": {"mean_charges_e": {"Cu": 0.62, "In": 1.31, "S": -0.79}, "mean_basin_volumes_Å3": {"Cu": 13.2, "In": 18.2, "S": 23.8}}, "ground_state": {"method": "r²SCAN", "program": "our DFT code", "energy_above_hull_meV_per_atom": 3, "magnetic_order": "none"}, "notes_on_the_results": {"notes": ["The remaining notes are on the crystal's structure and ground state.", "Learned potentials relaxed some other structures of this formula and put them higher, and DFT didn't calculate them, so one may still be lower."]}, "run_times": {"this_property": ["Our DFT code, r²SCAN single point with Bader charges (8 atoms, 600 k-points): 26 s on 4 vCPUs (AMD EPYC)."]}}